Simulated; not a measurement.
{"material": "Cmcm ScSi(001) on P6₃mc GaN(10-10)", "family": "metals on semiconductors and insulators", "design": {"substrate": "GaN", "film": "ScSi", "fit": 1}, "method": "One abrupt interface between two stoichiometric slabs in vacuum, at 0 K, with the film strained to the substrate. Indices are on the axes of each space group's standard setting. Each crystal was relaxed beforehand in r²SCAN+rVV10 in VASP. The learned potential PET-MAD ranked its faces and endings, and with D3 chose the arrangement, and but for magnetic metals and some other magnets set the film's thinning and inner displacements and each slab's far face, which DFT holds as they are. r²SCAN+rVV10 in our DFT code (PAW, 480 eV, dipole correction) relaxed up to 6 Å on each side of the interface, and the same atoms of each slab alone, for up to three pairs of endings. The values are those of the pair with the highest work of separation less the cost of its two cuts, which is the potential's less what the bare slabs gain in DFT. Band edges are those of the unstrained bulk crystals in HSE06, plus any spin–orbit shift from r²SCAN in VASP, lined up by the atoms' potentials in each slab's middle, and followed to the interface along any field there.", "check_against_measurements": {"summary": "The barriers were compared with published measurements on 249 pairs, whatever face was measured and with a pair's two barriers related by its measured gap, and were 0.45 eV off for electrons and 0.53 for holes (root mean square), with the largest misses on wide gaps. Their differences between two substrates under one metal beat predicting none, though for electrons only narrowly without the gaps of over 5 eV, but those between two metals on one substrate didn't: they were 0.44 eV off against 0.38, though 70% of those measured at 0.2 eV or more had the right sign. The works were compared with those of 62 pairs, mostly from liquid drops on ceramics or glass and then raised by 28% (the median by which the solid metals' calculated surface energies exceed their liquids' measured surface tensions), and were 0.76 J/m² too high on average, most of all on nitrides, SiC and diamond, and their differences were worse than predicting none (1.04 against 0.54 J/m²). The dipole is unchecked. Where two metals' barriers were calculated to differ by 0.65 eV or more, the measured difference was typically a third of that, so a ranking of metals is the calculation's, and may not hold in real contacts. The 25 electron barriers that were calculated at 0.6 eV or less, with 1.5 eV or more for holes, were 0.5 eV too low on average. About a fifth of the library was added after this comparison: most of its magnets, ordered alloys and semimetals, every crystal of over 24 atoms, and those with Pr, Nd or a noble gas. Eleven electron barriers with those metals, seven of them Cr's, were then 0.77 eV off, or 0.43 without Cr on BN, which was 2.2 eV too low. Three more were stopped unfinished.", "properties": {"electron barrier": {"bar": "missed, with an error in a change of substrate of 0.63 eV, against a bar of 0.40 and 1.31 for predicting no change", "least_change_taken_as_resolved": "0.65 eV"}, "hole barrier": {"bar": "missed, with an error in a change of substrate of 0.80 eV, against a bar of 0.40 and 1.71 for predicting no change", "least_change_taken_as_resolved": "0.8 eV"}}, "failed": {"a barrier's change between two metals on one substrate": "an error of 0.44 eV, against a bar of 0.40 and 0.38 for predicting no change", "work of separation": "an error in a change of 1.04 J/m², against a bar of 0.45 and 0.54 for predicting no change"}}, "known_limit": "Against measurements of liquid metals on crystals with a gap, this method's works of separation did worse than predicting no change. They are those of ideal, clean faces, and can be many times the measured ones, above all on diamond, SiC and nitrides.", "warnings": ["Nothing tests how far the two crystals would react in time, or whether this interface could be grown. Other faces, endings or oxygen contents can give very different values."], "caution": "Some of these results are doubtful; see the notes after them.", "substrate": {"formula": "GaN", "space_group": "P6_3mc", "lattice_lengths_A": [3.182, 3.182, 5.183], "face": "(10-10)", "cells_in_the_ending": 1, "outer_planes_before_relaxing": "GaN, GaN at 0.9 Å, GaN at 2.8 Å", "on_the_relaxed_bare_face": "each element's outermost atom lies at a depth of 0.0 Å for N and 0.2 Å for Ga", "hse06_gap_eV": 3.2, "r2scan_rvv10_gap_without_spin_orbit_coupling_eV": 2.32, "spin_orbit_coupling_included": true, "bare_ionisation_energy_eV": 6.54, "bare_electron_affinity_eV": 3.34}, "film": {"formula": "ScSi", "space_group": "Cmcm", "lattice_lengths_A": [3.986, 9.885, 3.663], "face": "(001)", "cells_in_the_ending": 1, "outer_planes_before_relaxing": "ScSi, ScSi at 1.8 Å", "on_the_relaxed_bare_face": "each element's outermost atom lies at a depth of 0.0 Å for Si and 0.2 Å for Sc", "note": "The lattice lengths are the unstrained crystal's, and the bare levels the strained film's.", "bare_work_function_eV": 3.82}, "fit": "4 cells of ScSi(001) on 5 of GaN(10-10), with [100] along [2-423], in 82.5 Å² and 196 atoms; the film is strained by +3.0% and +1.6% in the plane and −1.1% along its normal", "values": {"electron_barrier_eV": 0.81, "hole_barrier_eV": 2.39, "work_of_separation_J_per_m2": 1.92, "shortest_distance_across_A": 1.76, "interface_dipole_eV": -0.33}, "standard_errors": {}, "definitions": {"electron_barrier_eV": "The substrate's conduction edge less the Fermi level.", "hole_barrier_eV": "The Fermi level less the substrate's valence edge.", "work_of_separation_J_per_m2": "The energy to part the interface into two relaxed slabs, with the film still strained.", "shortest_distance_across_A": "The shortest distance between an atom of the substrate and one of the film.", "interface_dipole_eV": "How far joining raises the film's levels against the substrate's, from where a common vacuum level puts them."}, "search": ["the learned potential PET-MAD, with D3's dispersion, relaxed 32 placings, and has a work of separation of 2.16 J/m² for this one", "GaN ends, before relaxing and in one cell of its face, in GaN, GaN at 0.9 Å, GaN at 2.8 Å", "ScSi ends, before relaxing and in one cell of its face, in ScSi, ScSi at 1.8 Å"], "other_endings": [], "bonding": "shortest distance across 1.76 Å (Si–N, the film's atom first); contacts within 1.17 times their covalent radii and 0.7 Å of both atoms' shortest: Si–N 2.4 per nm² at 1.76–1.88 Å, Sc–N 3.6 per nm² at 2.11–2.28 Å, Si–Ga 3.6 per nm² at 2.42–2.59 Å, Sc–Ga 4.9 per nm² at 2.68–2.90 Å", "structure": {"cell_A": [[-6.365, 5.183, 0.0], [-3.182, -10.366, 0.0], [0.0, 0.0, 44.8]], "symbols": "Ga N Ga N Ga N Ga N Ga N Ga N Ga N Ga N Ga N Ga N Ga N Ga N Ga N Ga N Ga N Ga N Ga N Ga N Ga N Ga N Ga N Ga N Ga N Ga N Ga N Ga N Ga N Ga N Ga N Ga N Ga N Ga N Ga N Ga N Ga N Ga N Ga N Ga N Ga N Ga N Ga N Ga N Ga N Ga N Ga N Ga N Ga N Ga N Ga N Ga N Ga N Ga N Ga N Ga N Ga N Ga N Ga N Ga N Ga N Ga N Ga N Ga N Ga N Ga N Ga N Ga N Ga N Ga N Ga N Ga N Sc Si Sc Si Sc Si Sc Si Sc Si Sc Si Sc Si Sc Si Sc Si Sc Si Sc Si Sc Si Sc Si Sc Si Sc Si Sc Si Sc Si Sc Si Sc Si Sc Si Sc Si Sc Si Sc Si Sc Si Sc Si Sc Si Sc Si Sc Si", "substrate_atoms": 140, "positions_from_the_learned_potential_A": [[-3.18, -0.17, 7.45], [-3.18, -1.96, 7.19], [-4.77, -2.58, 7.99], [-4.77, -4.52, 8.07], [-4.77, -0.02, 9.97], [-4.77, -1.96, 9.91], [-6.36, -2.58, 10.82], [-6.37, -4.54, 10.83], [-3.18, -0.0, 12.67], [-3.18, -1.95, 12.67], [-4.77, -2.59, 13.59], [-4.77, -4.54, 13.59], [-4.77, -0.0, 15.43], [-4.77, -1.95, 15.43], [-6.36, -2.59, 16.34], [-6.36, -4.54, 16.34], [-3.18, -0.0, 18.18], [-3.18, -1.95, 18.18], [-4.77, -2.59, 19.1], [-4.77, -4.54, 19.1], [-4.79, 0.01, 20.93], [-4.76, -1.94, 20.94], [-6.36, -2.58, 21.81], [-6.35, -4.52, 21.81], [-3.18, 0.0, 23.59], [-3.2, -1.95, 23.68], [-4.83, -2.54, 24.6], [-4.78, -4.51, 24.61], [-6.37, -5.35, 7.45], [-6.36, -7.14, 7.19], [-4.77, 2.61, 7.99], [-4.77, 0.66, 8.07], [-7.96, -5.2, 9.97], [-4.77, 3.22, 9.91], [-6.36, 2.61, 10.82], [-6.37, 0.65, 10.83], [-6.36, -5.18, 12.67], [-6.36, -7.14, 12.67], [-4.77, 2.59, 13.59], [-4.77, 0.64, 13.59], [-7.96, -5.18, 15.43], [-4.77, 3.23, 15.43], [-6.36, 2.59, 16.34], [-6.36, 0.64, 16.34], [-6.36, -5.18, 18.18], [-6.36, -7.14, 18.18], [-4.77, 2.59, 19.1], [-4.77, 0.64, 19.1], [-7.96, -5.17, 20.93], [-4.79, 3.23, 20.96], [-6.36, 2.58, 21.88], [-6.36, 0.65, 21.94], [-6.3, -5.19, 23.6], [-6.31, -7.12, 23.59], [-4.64, 2.61, 24.57], [-4.64, 0.68, 24.65], [-6.37, 5.01, 7.45], [-6.36, 3.22, 7.19], [-1.59, -2.58, 7.99], [-1.59, -4.52, 8.07], [-1.59, -0.02, 9.97], [-1.59, -1.96, 9.91], [-3.18, -2.58, 10.82], [-3.18, -4.54, 10.83], [-6.36, 5.18, 12.67], [-6.36, 3.23, 12.67], [-1.59, -2.59, 13.59], [-1.59, -4.54, 13.59], [-1.59, -0.0, 15.43], [-1.59, -1.95, 15.43], [-3.18, -2.59, 16.34], [-3.18, -4.54, 16.34], [-6.36, 5.18, 18.18], [-6.36, 3.23, 18.18], [-1.59, -2.59, 19.1], [-1.59, -4.54, 19.1], [-1.59, -0.02, 20.9], [-1.58, -1.96, 20.97], [-3.18, -2.61, 21.83], [-3.16, -4.55, 21.9], [-0.1, 0.01, 23.7], [-6.37, 3.24, 23.86], [-1.68, -2.55, 24.66], [-1.6, -4.58, 24.77], [-3.18, -5.35, 7.45], [-3.18, -7.14, 7.19], [-4.77, -7.76, 7.99], [-1.59, 0.66, 8.07], [-4.77, -5.2, 9.97], [-4.77, -7.14, 9.91], [-6.36, -7.76, 10.82], [-3.18, 0.65, 10.83], [-3.18, -5.18, 12.67], [-3.18, -7.14, 12.67], [-4.77, -7.77, 13.59], [-1.59, 0.64, 13.59], [-4.77, -5.18, 15.43], [-4.77, -7.14, 15.43], [-3.18, 2.59, 16.34], [-3.18, 0.64, 16.34], [-3.18, -5.18, 18.18], [-3.18, -7.14, 18.18], [-4.77, -7.77, 19.1], [-1.59, 0.64, 19.1], [-4.75, -5.18, 20.92], [-4.77, -7.12, 20.91], [-6.35, -7.78, 21.78], [-3.18, 0.64, 21.8], [-3.18, -5.17, 23.74], [-3.25, -7.12, 23.68], [-4.8, -7.77, 24.63], [-1.68, 0.63, 24.7], [-6.37, -0.17, 7.45], [-6.36, -1.96, 7.19], [-7.95, -2.58, 7.99], [-7.96, -4.52, 8.07], [-7.96, -0.02, 9.97], [-7.96, -1.96, 9.91], [-3.18, -7.76, 10.82], [-3.18, -9.72, 10.83], [-6.36, -0.0, 12.67], [-6.36, -1.95, 12.67], [-7.96, -2.59, 13.59], [-7.96, -4.54, 13.59], [-7.96, -0.0, 15.43], [-7.96, -1.95, 15.43], [-3.18, -7.77, 16.34], [-3.18, -9.73, 16.34], [-6.36, -0.0, 18.18], [-6.36, -1.95, 18.18], [-7.96, -2.59, 19.1], [-7.96, -4.54, 19.1], [-7.94, 0.01, 20.95], [-7.97, -1.95, 20.94], [-3.21, -7.78, 21.82], [-3.21, -9.74, 21.87], [-6.29, 0.04, 23.82], [-6.37, -1.91, 23.63], [-7.98, -2.59, 24.46], [-7.96, -4.59, 24.39], [-7.81, -1.85, 37.46], [-3.4, -9.42, 37.61], [-7.69, -4.94, 35.75], [-5.89, -2.74, 35.71], [-7.86, -1.91, 33.9], [-3.28, -9.27, 33.9], [-7.66, -4.9, 32.11], [-5.89, -2.75, 32.11], [-7.88, -1.89, 30.31], [-3.29, -9.25, 30.29], [-7.64, -4.94, 28.61], [-5.83, -2.79, 28.66], [-7.67, -1.82, 27.01], [-7.85, -4.41, 26.14], [-6.22, 3.33, 37.46], [-1.8, -4.23, 37.61], [-6.1, 0.25, 35.75], [-4.3, 2.44, 35.71], [-6.27, 3.27, 33.9], [-1.69, -4.09, 33.9], [-6.07, 0.28, 32.11], [-4.29, 2.44, 32.11], [-6.31, 3.3, 30.3], [-1.7, -4.07, 30.29], [-6.05, 0.28, 28.56], [-4.31, 2.42, 28.52], [-6.27, 3.45, 26.81], [-1.48, -4.12, 26.59], [-4.63, -4.44, 37.46], [-6.58, -6.83, 37.61], [-4.5, -7.53, 35.75], [-2.71, -5.34, 35.71], [-4.68, -4.5, 33.9], [-6.46, -6.68, 33.9], [-4.48, -7.49, 32.11], [-2.7, -5.34, 32.11], [-4.67, -4.55, 30.35], [-6.44, -6.71, 30.33], [-4.51, -7.49, 28.49], [-2.76, -5.27, 28.44], [-4.85, -4.52, 26.7], [-6.58, -6.84, 26.66], [-3.04, 0.74, 37.46], [-4.99, -1.64, 37.61], [-2.91, -2.35, 35.75], [-1.12, -0.15, 35.71], [-3.09, 0.68, 33.9], [-4.87, -1.5, 33.9], [-2.89, -2.31, 32.11], [-1.11, -0.15, 32.11], [-3.07, 0.68, 30.33], [-4.82, -1.49, 30.36], [-2.84, -2.3, 28.47], [-1.16, -0.05, 28.47], [-3.14, 0.6, 26.36], [-4.9, -1.6, 26.86]], "relaxed_positions_A": [[-3.18, -0.17, 7.45], [-3.18, -1.96, 7.19], [-4.77, -2.58, 7.99], [-4.77, -4.52, 8.07], [-4.77, -0.02, 9.97], [-4.77, -1.96, 9.91], [-6.36, -2.58, 10.82], [-6.37, -4.54, 10.83], [-3.18, -0.0, 12.67], [-3.18, -1.95, 12.67], [-4.77, -2.59, 13.59], [-4.77, -4.54, 13.59], [-4.77, -0.0, 15.43], [-4.77, -1.95, 15.43], [-6.36, -2.59, 16.34], [-6.36, -4.54, 16.34], [-3.18, -0.0, 18.18], [-3.18, -1.95, 18.18], [-4.77, -2.59, 19.1], [-4.77, -4.54, 19.1], [-4.8, 0.01, 20.94], [-4.76, -1.94, 20.93], [-6.37, -2.57, 21.82], [-6.35, -4.52, 21.8], [-3.18, 0.0, 23.59], [-3.21, -1.95, 23.68], [-4.84, -2.55, 24.6], [-4.79, -4.5, 24.6], [-6.37, -5.35, 7.45], [-6.36, -7.14, 7.19], [-4.77, 2.61, 7.99], [-4.77, 0.66, 8.07], [-7.96, -5.2, 9.97], [-4.77, 3.22, 9.91], [-6.36, 2.61, 10.82], [-6.37, 0.65, 10.83], [-6.36, -5.18, 12.67], [-6.36, -7.14, 12.67], [-4.77, 2.59, 13.59], [-4.77, 0.64, 13.59], [-7.96, -5.18, 15.43], [-4.77, 3.23, 15.43], [-6.36, 2.59, 16.34], [-6.36, 0.64, 16.34], [-6.36, -5.18, 18.18], [-6.36, -7.14, 18.18], [-4.77, 2.59, 19.1], [-4.77, 0.64, 19.1], [-7.97, -5.18, 20.95], [-4.8, 3.23, 20.95], [-6.37, 2.59, 21.91], [-6.37, 0.65, 21.93], [-6.3, -5.19, 23.61], [-6.3, -7.11, 23.58], [-4.65, 2.61, 24.57], [-4.65, 0.68, 24.62], [-6.37, 5.01, 7.45], [-6.36, 3.22, 7.19], [-1.59, -2.58, 7.99], [-1.59, -4.52, 8.07], [-1.59, -0.02, 9.97], [-1.59, -1.96, 9.91], [-3.18, -2.58, 10.82], [-3.18, -4.54, 10.83], [-6.36, 5.18, 12.67], [-6.36, 3.23, 12.67], [-1.59, -2.59, 13.59], [-1.59, -4.54, 13.59], [-1.59, -0.0, 15.43], [-1.59, -1.95, 15.43], [-3.18, -2.59, 16.34], [-3.18, -4.54, 16.34], [-6.36, 5.18, 18.18], [-6.36, 3.23, 18.18], [-1.59, -2.59, 19.1], [-1.59, -4.54, 19.1], [-1.59, -0.02, 20.91], [-1.58, -1.96, 20.96], [-3.18, -2.61, 21.85], [-3.17, -4.55, 21.89], [-0.1, 0.01, 23.71], [-6.38, 3.24, 23.82], [-1.69, -2.52, 24.73], [-1.6, -4.58, 24.78], [-3.18, -5.35, 7.45], [-3.18, -7.14, 7.19], [-4.77, -7.76, 7.99], [-1.59, 0.66, 8.07], [-4.77, -5.2, 9.97], [-4.77, -7.14, 9.91], [-6.36, -7.76, 10.82], [-3.18, 0.65, 10.83], [-3.18, -5.18, 12.67], [-3.18, -7.14, 12.67], [-4.77, -7.77, 13.59], [-1.59, 0.64, 13.59], [-4.77, -5.18, 15.43], [-4.77, -7.14, 15.43], [-3.18, 2.59, 16.34], [-3.18, 0.64, 16.34], [-3.18, -5.18, 18.18], [-3.18, -7.14, 18.18], [-4.77, -7.77, 19.1], [-1.59, 0.64, 19.1], [-4.75, -5.18, 20.93], [-4.77, -7.12, 20.9], [-6.35, -7.78, 21.79], [-3.18, 0.64, 21.78], [-3.19, -5.17, 23.77], [-3.25, -7.12, 23.66], [-4.79, -7.76, 24.68], [-1.68, 0.64, 24.68], [-6.37, -0.17, 7.45], [-6.36, -1.96, 7.19], [-7.95, -2.58, 7.99], [-7.96, -4.52, 8.07], [-7.96, -0.02, 9.97], [-7.96, -1.96, 9.91], [-3.18, -7.76, 10.82], [-3.18, -9.72, 10.83], [-6.36, -0.0, 12.67], [-6.36, -1.95, 12.67], [-7.96, -2.59, 13.59], [-7.96, -4.54, 13.59], [-7.96, -0.0, 15.43], [-7.96, -1.95, 15.43], [-3.18, -7.77, 16.34], [-3.18, -9.73, 16.34], [-6.36, -0.0, 18.18], [-6.36, -1.95, 18.18], [-7.96, -2.59, 19.1], [-7.96, -4.54, 19.1], [-7.95, 0.01, 20.97], [-7.97, -1.95, 20.93], [-3.21, -7.77, 21.84], [-3.21, -9.73, 21.86], [-6.31, 0.04, 23.83], [-6.39, -1.9, 23.62], [-7.99, -2.56, 24.51], [-7.96, -4.58, 24.39], [-7.8, -1.88, 37.5], [-3.39, -9.44, 37.65], [-7.68, -4.96, 35.8], [-5.88, -2.77, 35.76], [-7.85, -1.94, 33.95], [-3.27, -9.3, 33.95], [-7.65, -4.92, 32.15], [-5.88, -2.77, 32.15], [-7.85, -1.9, 30.32], [-3.27, -9.24, 30.29], [-7.61, -4.97, 28.6], [-5.78, -2.79, 28.67], [-7.67, -1.87, 27.08], [-7.86, -4.41, 26.15], [-6.21, 3.3, 37.5], [-1.79, -4.26, 37.65], [-6.09, 0.22, 35.8], [-4.29, 2.41, 35.76], [-6.26, 3.24, 33.95], [-1.68, -4.12, 33.95], [-6.06, 0.26, 32.15], [-4.28, 2.41, 32.15], [-6.29, 3.32, 30.3], [-1.66, -4.07, 30.32], [-6.04, 0.25, 28.57], [-4.29, 2.4, 28.51], [-6.28, 3.46, 26.81], [-1.4, -4.17, 26.6], [-4.62, -4.47, 37.5], [-6.57, -6.85, 37.65], [-4.5, -7.55, 35.8], [-2.7, -5.36, 35.76], [-4.67, -4.53, 33.95], [-6.45, -6.71, 33.95], [-4.47, -7.52, 32.15], [-2.69, -5.36, 32.15], [-4.62, -4.54, 30.36], [-6.42, -6.71, 30.34], [-4.51, -7.52, 28.44], [-2.76, -5.28, 28.41], [-4.83, -4.53, 26.71], [-6.62, -6.8, 26.65], [-3.03, 0.71, 37.5], [-4.98, -1.67, 37.65], [-2.9, -2.37, 35.8], [-1.11, -0.18, 35.76], [-3.08, 0.65, 33.95], [-4.86, -1.52, 33.95], [-2.88, -2.33, 32.15], [-1.1, -0.18, 32.15], [-3.03, 0.67, 30.36], [-4.8, -1.49, 30.39], [-2.85, -2.33, 28.48], [-1.16, -0.07, 28.46], [-3.17, 0.63, 26.36], [-4.88, -1.6, 26.82]], "largest_force_eV_per_A": 0.064}, "notes_on_the_results": {"warnings": ["The joined cell has rearranged, moving an atom of Si in ScSi by 1.9 Å, and another search could end elsewhere."]}, "run_times": ["structure search with the learned potential PET-MAD and D3 (196 atoms): 365 s on 16 vCPUs (AMD EPYC).", "r²SCAN+rVV10 potentials and edges of a bulk crystal in our DFT code (4 atoms): 6 s on 16 vCPUs (Intel Xeon).", "HSE06 band edges of a bulk crystal in our DFT code (4 atoms): 9 s on 16 vCPUs (Intel Xeon).", "r²SCAN+rVV10 relaxation of a slab in our DFT code, 3 runs (56 to 196 atoms): 38 to 390 s each on 16 vCPUs (AMD EPYC).", "r²SCAN+rVV10 single point of a slab in our DFT code (196 atoms): 275 s on 60 vCPUs (Intel Xeon).", "r²SCAN+rVV10 single point of a slab in our DFT code, 2 runs (56 to 140 atoms): 37 to 150 s each on 16 vCPUs (AMD EPYC)."]}